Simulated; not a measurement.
{"formula": "Ba4LaPd3O12", "space_group": "C2/m", "property": "magnetic ground state among collinear orders", "method": {"name": "r²SCAN", "program": "dft", "known_error": "On oxides and halides that come out as metals without a U in our tests, it told rightly whether a magnet has a net moment or is an antiferromagnet in 25 of 44, and gave moments to 32 of 38 that have no magnetic order. Its competing phases and elements may have used one too. Put on one zero, their energies agreed within 0.13 meV per atom in nine of ten, but about one magnetic run in fifty ended in another state."}, "notes": ["The moments are spins alone, and a site's is that within a sphere whose radius is about 0.4 of its atom's shortest bond.", "A label such as Pd1 counts that element's sites, in the structure's order.", "Without a U, r²SCAN can turn an insulating oxide or halide with moments into a metal.", "r²SCAN can give a metal moments that are too large, or that the real one lacks, and can choose the wrong order."], "caution": "Some of these results are doubtful; see the notes after them.", "values": {"magnetic_order": "ferromagnetic", "kind_of_order_is_decided_in_this_method": false, "net_moment_μB_per_formula_unit": 1.0, "magnetisation_T": 0.038, "site_moments_μB": {"Pd1": 0.07, "Pd2": 0.13, "O1": 0.07, "O2": 0.04, "O3": 0.05, "O4": 0.04}, "spin_polarisation_at_fermi_level_percent": -79, "whole_band_gap_of_the_insulating_spin_eV": 2.21, "list_of_orders": [{"order": "parallel spins", "energy_meV_per_magnetic_atom": 0}, {"order": "no moments", "energy_meV_per_magnetic_atom": 6.7}]}, "structure": {"cell": {"a": 10.256, "b": 5.893, "c": 11.047, "beta": 112.76}, "sites": [["Ba", "4i", 0.1311, 0, 0.3839], ["Ba", "4i", 0.2689, 0, 0.8486], ["La", "2a", 0, 0, 0], ["Pd", "2d", 0, 0.5, 0.5], ["Pd", "4i", 0.4352, 0, 0.2417], ["O", "4i", 0.2467, 0, 0.1013], ["O", "4i", 0.3756, 0, 0.6016], ["O", "8j", 0.0026, 0.2624, 0.8456], ["O", "8j", 0.1121, 0.2756, 0.6389]], "relaxed_in": "r²SCAN", "starting_structure": "a guess, made by putting other elements into another crystal's structure, and relaxing or resizing it with learned potentials"}, "ground_state": {"method": "r²SCAN", "program": "dft", "energy_above_hull_meV_per_atom": 21}, "notes_on_the_results": {"notes": ["By their coarse meshes of k-points, the list's energies can be several meV off.", "The polarisation is averaged over about 0.1 eV, and is negative since it favours the minority spin.", "The magnetic order is undecided, since a rougher run with opposed spins, which are slight within the atomic spheres, ended near or below parallel spins and wasn't followed up. The values are for the lowest of the other states.", "No state is clearly lower than this one, of those found from seven collinear starts. The list's distances and energies, per Pd, are from rougher runs with fewer k-points, on the structure relaxed from parallel spins. With the full k-points, and relaxed only where that promised a gain, the best other state lies 6.8 meV per Pd higher. One rougher run, whose opposed spins are slight within the atomic spheres, ended 3.5 meV per Pd above parallel spins, and isn't counted among the other states. So their lead may be smaller.", "The ground state's Fermi level lies about 0.1 eV below a gap of about 2.0 eV, with 1 hole between them for every 20 atoms. A functional without exact exchange, or a high symmetry, can spread out a carrier that the real crystal traps. It is a half-metal, with its gap in the majority spin. The polarisation's average reaches an edge of that gap, so the polarisation isn't a half-metal's 100% in the other spin, and the crystal may only be near one."]}}